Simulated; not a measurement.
{"material": "amorphous Mg₅₈Al₃₄Si₈ oxide", "family": "silicate, aluminate and oxynitride glasses", "design": {"Al": 34, "Mg": 58, "Sr": 0, "La": 0, "Y": 0, "Sc": 0, "Ta": 0, "Ti": 0, "nitrogen": 0}, "nominal_atomic_percent": {"Mg": 25.78, "Al": 15.11, "Si": 3.56, "O": 55.56}, "method": "One small cell of this glass, which a learned potential quenched from the melt. r²SCAN in the DFT code relaxed the atoms without spin, in a cell whose volume the potential had set, and HSE06 was run on the result. A gap lies between a cell's highest filled and lowest empty levels at Γ, so tail and defect states count. The formation energy is from the elements' crystals and O₂ and N₂ molecules, with no correction. The quench is many orders of magnitude faster than any real melt's, and the glass has no hydrogen or pores, so a deposited film may be denser or lighter. This composition may crystallise or unmix when it is really melted.", "check_against_measurements": "None of these values has been checked against measurements.", "atoms_in_the_cell": {"Al": 12, "Mg": 21, "O": 45, "Si": 3}, "shows_crystalline_order": false, "formation_energy_ev_per_atom": -2.917, "r2scan_gap_ev": 3.526, "hse06_gap_ev": 4.553, "relaxation": {"converged": true, "steps": 4, "energy_change_ev": -0.055, "largest_force_left_ev_per_angstrom": 0.06}, "structure_from_the_learned_potential": {"cubic_cell_side_angstrom": 9.842, "positions_angstrom": {"Al": [[4.371, 6.564, 0.579], [1.588, 7.446, 9.665], [9.007, 5.516, 9.795], [3.659, 2.488, 0.092], [6.067, 9.016, 6.698], [2.723, 6.193, 4.879], [8.657, 3.752, 2.657], [6.264, 9.179, 1.903], [5.866, 1.995, 7.863], [1.193, 5.021, 7.249], [9.581, 1.99, 4.411], [0.839, 3.214, 0.199]], "Mg": [[1.692, 4.514, 2.457], [3.432, 0.018, 7.697], [1.558, 2.102, 7.193], [7.903, 1.889, 0.401], [4.223, 4.308, 7.563], [6.113, 5.859, 5.585], [2.16, 0.003, 4.599], [1.048, 8.328, 7.017], [8.657, 3.545, 7.36], [0.686, 0.47, 1.866], [6.332, 4.568, 9.785], [3.81, 3.376, 5.084], [2.087, 7.912, 2.401], [8.663, 8.58, 0.127], [6.342, 1.998, 4.676], [8.578, 0.654, 7.188], [8.421, 9.035, 4.467], [7.247, 6.599, 2.474], [8.429, 6.887, 7.355], [3.846, 7.08, 7.297], [4.897, 8.169, 4.141]], "O": [[3.34, 1.698, 4.146], [2.46, 3.831, 6.621], [4.566, 5.918, 8.79], [5.469, 3.622, 3.841], [4.472, 8.616, 6.096], [9.105, 8.728, 7.977], [2.655, 6.671, 1.016], [4.241, 5.608, 5.936], [7.599, 2.075, 8.234], [4.374, 1.746, 1.47], [8.402, 5.36, 3.668], [9.23, 7.435, 5.334], [7.558, 3.657, 1.244], [5.394, 2.829, 6.376], [7.196, 0.213, 5.756], [5.111, 5.16, 1.489], [2.443, 3.523, 0.81], [2.551, 0.026, 2.435], [7.885, 5.059, 8.469], [1.108, 5.902, 3.956], [9.5, 5.064, 6.166], [7.99, 2.427, 3.773], [1.818, 0.208, 6.473], [9.563, 2.094, 6.186], [0.02, 1.736, 0.586], [6.682, 7.349, 6.695], [7.419, 0.082, 0.848], [0.076, 4.576, 1.161], [8.085, 6.772, 0.722], [3.331, 4.953, 3.551], [0.559, 3.657, 8.35], [5.09, 3.147, 9.029], [2.843, 1.642, 8.657], [2.941, 7.806, 4.124], [5.224, 7.92, 1.262], [5.45, 0.3, 7.944], [2.579, 8.218, 8.454], [0.465, 3.184, 3.322], [1.921, 6.511, 6.492], [0.528, 6.266, 8.759], [5.186, 0.118, 3.196], [7.193, 8.384, 3.181], [0.675, 8.473, 0.972], [0.176, 0.324, 3.876], [5.664, 6.263, 3.726]], "Si": [[3.844, 0.991, 2.764], [9.533, 5.94, 4.739], [4.925, 4.922, 3.098]]}}, "structure_relaxed_by_dft": {"cubic_cell_side_angstrom": 9.842, "positions_angstrom": {"Al": [[4.364, 6.562, 0.578], [1.588, 7.442, 9.669], [9.006, 5.521, 9.798], [3.655, 2.488, 0.084], [6.063, 9.008, 6.679], [2.724, 6.185, 4.872], [8.661, 3.75, 2.658], [6.26, 9.175, 1.9], [5.876, 1.982, 7.865], [1.193, 5.029, 7.248], [9.572, 2.007, 4.423], [0.84, 3.225, 0.201]], "Mg": [[1.697, 4.53, 2.45], [3.429, 0.016, 7.713], [1.558, 2.096, 7.193], [7.893, 1.885, 0.422], [4.242, 4.312, 7.553], [6.095, 5.897, 5.562], [2.152, 0.0, 4.597], [1.062, 8.329, 7.046], [8.664, 3.538, 7.382], [0.696, 0.482, 1.865], [6.324, 4.542, 9.797], [3.815, 3.384, 5.074], [2.114, 7.923, 2.384], [8.666, 8.585, 0.14], [6.33, 1.987, 4.657], [8.564, 0.644, 7.189], [8.423, 9.031, 4.452], [7.247, 6.598, 2.464], [8.429, 6.894, 7.369], [3.833, 7.072, 7.299], [4.893, 8.179, 4.123]], "O": [[3.365, 1.688, 4.162], [2.461, 3.83, 6.612], [4.575, 5.918, 8.785], [5.467, 3.626, 3.83], [4.469, 8.608, 6.087], [9.108, 8.732, 7.986], [2.647, 6.652, 1.014], [4.245, 5.606, 5.937], [7.606, 2.066, 8.245], [4.372, 1.75, 1.466], [8.401, 5.363, 3.672], [9.23, 7.434, 5.33], [7.549, 3.658, 1.256], [5.404, 2.826, 6.375], [7.208, 0.202, 5.752], [5.101, 5.154, 1.484], [2.445, 3.532, 0.804], [2.557, 0.039, 2.453], [7.876, 5.058, 8.477], [1.107, 5.903, 3.954], [9.497, 5.057, 6.165], [7.987, 2.431, 3.78], [1.828, 0.198, 6.473], [9.564, 2.086, 6.2], [0.01, 1.76, 0.608], [6.694, 7.342, 6.686], [7.411, 0.076, 0.851], [0.077, 4.585, 1.159], [8.089, 6.778, 0.721], [3.33, 4.936, 3.557], [0.569, 3.663, 8.349], [5.09, 3.136, 9.018], [2.839, 1.641, 8.651], [2.943, 7.798, 4.112], [5.212, 7.916, 1.27], [5.46, 0.287, 7.937], [2.584, 8.203, 8.461], [0.469, 3.196, 3.336], [1.927, 6.512, 6.489], [0.511, 6.287, 8.745], [5.19, 0.126, 3.19], [7.179, 8.374, 3.183], [0.678, 8.472, 0.982], [0.172, 0.344, 3.881], [5.645, 6.266, 3.709]], "Si": [[3.851, 0.999, 2.764], [9.533, 5.941, 4.74], [4.915, 4.919, 3.086]]}}, "run_times": ["a learned potential's quench at 7 K/ps in LAMMPS, 4 melts to a run, 4 runs (398 to 399 atoms): 3,517 to 5,679 s each on 4 vCPUs (AMD EPYC).", "a learned potential's quench of 6 small cells in LAMMPS (81 atoms): 351 s on 4 vCPUs (AMD EPYC).", "r²SCAN relaxation, 6 runs (79 to 81 atoms): 13 to 32 s each on 16 vCPUs (AMD EPYC).", "r²SCAN single point, 6 runs (79 to 81 atoms): 6 to 10 s each on 16 vCPUs (AMD EPYC, Intel Xeon).", "HSE06 single point, 6 runs (79 to 81 atoms): 19 to 22 s each on 16 vCPUs (AMD EPYC, Intel Xeon)."]}